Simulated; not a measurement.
{"formula": "FrCdP", "space_group": "P4/nmm", "property": "effective masses", "method": {"name": "r²SCAN+rVV10 without spin–orbit coupling or phonons, as the bare bands' conductivity masses, averaged over each edge's carriers at 300 K", "program": "The DFT code and BoltzTraP2 26.3.1", "known_error": "In our tests against HSE06 with spin–orbit coupling, r²SCAN's mean masses were 8% off for the electrons of 12 semiconductors and 13% off for the holes of nine, which were mostly too light."}, "notes": ["A carrier's mass is the harmonic mean over directions.", "The distance to the next band is the least at one k-point, among the states within 0.1 eV of the edge.", "Spin–orbit coupling on its heavy atoms can change the masses markedly.", "Spin–orbit coupling splits a degenerate valence top, and can make the holes' density-of-states mass lighter.", "The remaining notes are on the crystal's structure and ground state.", "Nearly all the compounds of Fr from which the hull is built are copies of like elements' compounds, so a missing competing phase is likelier than usual."], "caution": "The crystal's structure or ground state is in some doubt; see the notes after the results.", "structure": {"origin_choice": 2, "cell": {"a": 4.531, "c": 8.896}, "sites": [["Fr", "2c", 0.25, 0.25, 0.3511], ["Cd", "2a", 0.75, 0.25, 0], ["P", "2c", 0.25, 0.25, 0.8298]], "relaxed_in": "r²SCAN+rVV10", "starting_structure": "a guess, made by putting other elements into another crystal's structure, with its cell estimated from like compounds, by learned potentials and a fit to DFT's volumes"}, "values": {"electron_mass_mₑ": 0.28, "electron_masses_by_direction_mₑ": {"in the ab plane": 0.2, "along c": 1.2}, "electron_density_of_states_mass_mₑ": 0.38, "effective_density_of_conduction_states_at_300_K_per_cm3": 5.9e+18, "conduction_bottom_at": "Γ", "distance_to_the_next_conduction_band_eV": 0.07, "hole_mass_mₑ": 0.6, "hole_masses_by_direction_mₑ": {"in the ab plane": 0.4, "along c": 16}, "hole_density_of_states_mass_mₑ": 2.3, "effective_density_of_valence_states_at_300_K_per_cm3": 8.8e+19, "valence_top_at": "Z", "distance_to_the_next_valence_band_eV": 0.0}, "ground_state": {"method": "r²SCAN+rVV10", "program": "dft", "energy_above_hull_meV_per_atom": 0, "magnetic_order": "none"}, "notes_on_the_results": {"notes": ["Two bands meet at the valence top, to within 5 meV.", "The remaining notes are on the crystal's structure and ground state.", "At its size, the gap in r²SCAN+rVV10 is typically 20 to 40% too narrow, by our tests, and can be under half the real one."]}, "run_times": {"this_property": ["r²SCAN+rVV10 single point with band energies, 3 runs (6 atoms, 128 k-points): from 9 s (bands at 1 k-point) to 35 s (bands at 97 k-points) on 4 vCPUs, summing to 70 s.", "r²SCAN+rVV10 single point with band energies, 4 runs (6 atoms, 128 k-points): from 8 s (bands at 208 k-points) to 27 s (bands at 320 k-points) on 16 vCPUs, summing to 64 s.", "BoltzTraP2, band interpolation and Boltzmann transport (6 atoms, 4 bands, 571 irreducible k-points): 15 s on 4 vCPUs (AMD EPYC).", "Together these used 23 vCPU-minutes."]}}